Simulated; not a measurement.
{"subject": "a clean grain boundary", "material": "TiB2 (AlB2 type)", "boundary": "(22-41)[1-100] symmetric tilt boundary", "method": "Plane-wave PAW DFT in our DFT code, at 0 K, without vibrations or spin–orbit coupling. The cell is a periodic bicrystal of 102 atoms, with two equivalent boundaries about 13 Å apart. r²SCAN relaxed its atoms (to 0.01 eV/Å, from a shaken start in place of the program's test for saddles) and its third vector, with the other two held at r²SCAN's bulk lattice. The boundary's energy is the bicrystal's excess over the perfect crystal, on the same k-points in the plane. The work of separation is the energy to part one boundary into two faces in 2 times its repeat, so it has no plastic work and no larger reconstruction. The faces are as the cut leaves them, and may keep part of the boundary. They may also be rough, or rebuild within that repeat as they relax. r²SCAN relaxed the faces on a coarser mesh, and their energy is on one as fine as the bicrystal's. Wherever its k-points in the plane aren't the bicrystal's, the work counts from a further single point of the bicrystal on them. The values in PBEsol and RPBE are single points on r²SCAN's structures, scaled evenly to each method's own bulk volume. The bicrystal's mesh has 110 k-points, a Gaussian smearing of 0.15 eV is extrapolated to none, and the smooth cutoff's middle is 450 eV in r²SCAN, 450 eV in PBEsol and 450 eV in RPBE. The search for lower electronic states was on for these energies.", "search": "Potentials only proposed the structures. 550 trials, many with annealing, varied the grains' slide and the boundary's number of atoms, in repeats of up to 2 coincidence cells, at the crystal's own composition. Most ran on the learned potential NEP89, and the learned potential PET-MAD ranked the best. The first two searches, which were independent, ended on the same energy. No other form came close on the potential, and r²SCAN relaxed this one. The cut is the weakest that the potential found in 721 trials, in the boundary's own repeat and a larger one. It tried flat and wavy cuts, and others from annealing which side each atom goes to, on a fitted count of broken bonds.", "lab_check": "Our energies of conducting compounds' boundaries have no lab check, as we found no usable measurement.", "our_tests": "These are of samples from all our crystals. Of 62 boundaries searched again, about three times as long and from other seeds, 4 fell by 3 to 5% in energy and no other by over 1%. In 30, grains 1.7 times as thick changed the energy by 1.3% on average (at most 6.5%), and the excess volume by 0.03 Å (10% of its mean). Relaxing 13 again, with no symmetry and the program's own tolerances and test for saddles, left 12 within 0.5%, while one grain of the other transformed. On six, VASP's r²SCAN was within 3% of our DFT code's in the work of separation, and in the energy within 4%, or 0.003 J/m² for a twin of 0.02.", "doubts": ["Its work of separation is an upper bound, as a larger repeat or a further search may find a weaker cut."], "geometry": {"relation": "The upper grain is the lower one turned by 180° about the boundary's normal.", "disorientation_deg": 26, "lower_grain's_directions": {"x": "[1-100]", "y": "[1 1 -2 -12]"}, "r²SCAN_lattice_constants_A": [3.025, 3.025, 3.222], "in_series": ["symmetric tilt about [1-100], at 154° (the tilt angle, which is 0° on (0001))", "twins by 180° about the boundary's normal"]}, "boundary_energy_J_m2": {"r²SCAN": 2.776, "PBEsol": 2.813, "RPBE": 2.572}, "work_of_separation_J_m2": {"r²SCAN": 5.36, "PBEsol": 5.83, "RPBE": 4.74}, "agreement": "The methods agree on the sign of the boundary's energy, and span 9% of r²SCAN's value. The methods agree on the sign of the work of separation, and span 20% of r²SCAN's value.", "r²SCAN_plain_faces": {"about": "r²SCAN relaxed the perfect crystal's slab, 14 Å thick or more and in its smallest repeat, at the flat cut on this plane that the potential found weakest. Where the grains' planes differ, it's the mean of their two slabs. The work to those faces is the work of that cleaving less the boundary's energy.", "work_of_cleaving_the_perfect_crystal_J_m2": 8.29, "work_of_separation_to_those_faces_J_m2": 5.52}, "r²SCAN_form": {"about": "A bond joins unlike atoms within 2.97 Å, so any between like atoms go uncounted. An atom is disturbed if its nearest shells, of twelve or more atoms, lie, as a root mean square, over a tenth of the shortest bond from their places in either grain. A hole's radius is the distance from its middle to the nearest nucleus. Counts are for one boundary.", "excess_volume_A3_per_A2": 0.17, "repeat_in_coincidence_cells": 1, "repeat's_area_A2": 34.7, "the_boundary's_plane_is": "a mirror", "disturbed_atoms_per_nm2": 51.9, "net_bonds_missing_per_nm2": 11.5, "bonds_cut_in_separation_per_nm2": 43.3, "shortest_distances_A": {"bicrystal": {"B–B": 1.69, "B–Ti": 2.22, "Ti–Ti": 2.69}, "bulk": {"B–B": 1.75, "B–Ti": 2.38, "Ti–Ti": 3.02}}, "roomiest_hole's_radius_A": {"bicrystal": 1.92, "bulk": 1.63}}, "r²SCAN_sites": {"about": "The 7 most disturbed of the boundary's unlike sites, and then the bulk's.", "columns": ["element", "height_over_the_boundary_A", "in_each_repeat", "bonds", "shortest_bond_A", "mean_bond_A", "voronoi_volume_A3", "bader_charge_e"], "rows": [["Ti", 0.0, 1, 10, 2.22, 2.25, 9.4, 1.41], ["B", 0.88, 4, 5, 2.26, 2.37, 8.0, -0.77], ["Ti", 0.0, 1, 14, 2.44, 2.57, 12.3, 1.6], ["B", 0.0, 2, 6, 2.27, 2.4, 8.1, -0.78], ["Ti", 1.34, 2, 10, 2.29, 2.35, 10.7, 1.43], ["B", 2.28, 4, 6, 2.33, 2.43, 7.8, -0.66], ["B", 1.56, 4, 6, 2.22, 2.38, 7.8, -0.78], ["Ti", "bulk", null, 12, 2.38, 2.38, 10.3, 1.54], ["B", "bulk", null, 6, 2.38, 2.38, 7.6, -0.77]]}, "r²SCAN_structure": {"about": "The relaxed bicrystal, in Cartesian Å. One boundary lies at z = 12.69, and the other at about 0.", "cell": [[5.239, 0.0, 0.0], [2.62, 6.619, 0.0], [0.0, 0.0, 25.373]], "atoms": ["B 3.06 3.66 0.00", "B 4.80 3.66 0.00", "Ti 6.55 5.12 0.00", "Ti 1.31 1.96 0.00", "B 4.81 0.38 0.88", "B 3.05 0.38 0.88", "Ti 3.93 5.41 1.34", "B 5.67 3.80 1.56", "B 2.19 3.80 1.56", "Ti 3.93 2.29 1.87", "B 0.45 0.75 2.28", "B 2.17 0.75 2.28", "Ti 6.55 5.77 2.68", "B 4.81 4.16 3.04", "B 3.05 4.16 3.04", "Ti 1.31 2.62 3.40", "B 3.06 1.07 3.75", "B 4.80 1.07 3.75", "Ti 3.93 6.10 4.13", "B 5.68 4.52 4.51", "B 2.18 4.52 4.51", "Ti 3.93 2.96 4.87", "B 2.18 1.40 5.23", "B 5.67 1.40 5.23", "Ti 6.55 6.45 5.60", "B 4.80 4.88 5.98", "B 3.06 4.88 5.98", "Ti 1.31 3.31 6.34", "B 4.80 1.74 6.71", "B 3.06 1.74 6.71", "Ti 1.31 0.17 7.08", "B 5.67 5.22 7.45", "B 2.18 5.22 7.45", "Ti 3.93 3.66 7.81", "B 5.68 2.10 8.18", "B 2.18 2.10 8.18", "Ti 3.93 0.52 8.55", "B 3.06 5.54 8.93", "B 4.80 5.54 8.93", "Ti 6.55 4.00 9.29", "B 4.81 2.46 9.64", "B 3.05 2.46 9.64", "Ti 1.31 0.85 10.01", "B 5.69 5.87 10.41", "B 7.41 5.87 10.41", "Ti 3.93 4.33 10.81", "B 2.19 2.82 11.13", "B 5.67 2.82 11.13", "Ti 3.93 1.21 11.34", "B 4.81 6.24 11.81", "B 3.05 6.24 11.81", "B 4.80 2.96 12.69", "B 3.06 2.96 12.69", "Ti 1.31 1.50 12.69", "Ti 6.55 4.66 12.69", "B 3.05 6.24 13.56", "B 4.81 6.24 13.56", "Ti 3.93 1.21 14.03", "B 2.19 2.82 14.24", "B 5.67 2.82 14.24", "Ti 3.93 4.33 14.56", "B 7.41 5.87 14.96", "B 5.69 5.87 14.96", "Ti 1.31 0.85 15.37", "B 3.05 2.46 15.73", "B 4.81 2.46 15.73", "Ti 6.55 4.00 16.08", "B 4.80 5.54 16.44", "B 3.06 5.54 16.44", "Ti 3.93 0.52 16.82", "B 2.18 2.10 17.20", "B 5.68 2.10 17.20", "Ti 3.93 3.66 17.56", "B 5.67 5.22 17.92", "B 2.18 5.22 17.92", "Ti 1.31 0.17 18.29", "B 3.06 1.74 18.67", "B 4.80 1.74 18.67", "Ti 1.31 3.31 19.03", "B 3.06 4.88 19.39", "B 4.80 4.88 19.39", "Ti 6.55 6.45 19.77", "B 2.18 1.40 20.14", "B 5.67 1.40 20.14", "Ti 3.93 2.96 20.50", "B 2.18 4.52 20.86", "B 5.68 4.52 20.86", "Ti 3.93 6.10 21.24", "B 4.80 1.07 21.62", "B 3.06 1.07 21.62", "Ti 1.31 2.62 21.98", "B 3.05 4.16 22.33", "B 4.81 4.16 22.33", "Ti 6.55 5.77 22.69", "B 2.17 0.75 23.10", "B 0.45 0.75 23.10", "Ti 3.93 2.29 23.50", "B 5.67 3.80 23.82", "B 2.19 3.80 23.82", "Ti 3.93 5.41 24.03", "B 3.05 0.38 24.50", "B 4.81 0.38 24.50"]}, "run_times": ["search for the boundary's low forms, on the learned potential NEP89 (in LAMMPS) and the learned potential PET-MAD, 2 runs: 388 to 429 s each on 16 vCPUs (Intel Xeon).", "r²SCAN relaxation of the bulk, in our DFT code (3 atoms): 21 s on 16 vCPUs (AMD EPYC).", "r²SCAN relaxation of one form of the boundary, with single points of it and of the perfect crystal, in our DFT code (102 atoms): 148 s on 16 vCPUs (AMD EPYC).", "r²SCAN single points of the bicrystal and the perfect crystal, in our DFT code (102 atoms): 343 s on 32 vCPUs (AMD EPYC).", "search for the weakest cut, on the learned potential PET-MAD, 2 runs (102 to 204 atoms): 71 to 106 s each on 16 vCPUs (Intel Xeon).", "r²SCAN relaxation and single point of the cleaved cell, in our DFT code, 2 runs (102 atoms): 265 to 329 s each on 32 vCPUs (AMD EPYC).", "search for the weakest cut, by annealing on broken bonds and then on the learned potential PET-MAD, 2 runs (102 to 204 atoms): 144 to 311 s each on 16 vCPUs (AMD EPYC, Intel Xeon).", "r²SCAN relaxation and single point of the cleaved cell, in our DFT code (204 atoms): 66 s on one H100.", "r²SCAN single point of the bicrystal, on the k-points of its wider cleaved cell, in our DFT code (102 atoms): 26 s on one H100.", "PBEsol relaxation of the bulk, in our DFT code (3 atoms): 17 s on 16 vCPUs (AMD EPYC).", "PBEsol single points of the bicrystal and the perfect crystal, in our DFT code (102 atoms): 149 s on 16 vCPUs (AMD EPYC).", "PBEsol single point of the cleaved cell, in our DFT code (204 atoms): 26 s on one H100.", "PBEsol single point of the bicrystal, on the k-points of its wider cleaved cell, in our DFT code (102 atoms): 17 s on one H100.", "RPBE relaxation of the bulk, in our DFT code (3 atoms): 17 s on 16 vCPUs (AMD EPYC).", "RPBE single points of the bicrystal and the perfect crystal, in our DFT code (102 atoms): 278 s on 16 vCPUs (Intel Xeon).", "RPBE single point of the cleaved cell, in our DFT code (204 atoms): 30 s on one H100.", "RPBE single point of the bicrystal, on the k-points of its wider cleaved cell, in our DFT code (102 atoms): 17 s on one H100.", "search for the perfect crystal's weakest flat cut, on the learned potential PET-MAD (60 atoms): 31 s on 8 vCPUs (Intel Xeon).", "r²SCAN relaxation and single point of the cleaved cell, in our DFT code (60 atoms): 855 s on 16 vCPUs (Intel Xeon)."]}